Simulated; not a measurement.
{"property": "how strain changes a point defect's energies", "host": "polar orthorhombic HfO2", "formula": "HfO2", "defect": "Ti on a site of Hf", "symbol": "Ti_Hf", "method": "Plane-wave PAW DFT, in a supercell of 144 sites with one k-point away from Γ, Gaussian smearing of 0.01 eV and no symmetry, at 0 K and without vibrations, dispersion or spin–orbit coupling. Each charge starts from its own lowest site, structure and spin, which a search of many sites, rebonded shapes and random moves had found in r²SCAN and HSE06, without strain and with an older build. HSE06 relaxed the atoms to 0.005 eV/Å without strain, and to 0.01 at each strain of the series. DD-r²SCAN and r²SCAN each moved the atoms again, without strain. Each method has its own lattice and elastic constants, and its cutoff's middle is 510 eV in HSE06, 570 eV in DD-r²SCAN and 570 eV in r²SCAN. DD-r²SCAN is a dielectric-dependent global hybrid on r²SCAN, whose 21.2% of exact exchange is the inverse of r²SCAN's optical permittivity. Each relaxed cell was searched for lower electronic states, with an open shell's net spin held. A strained one starts from the unstrained structure and magnetic order, so another form may come lower under strain. Dipoles come from the stress less the perfect supercell's, averaged over the defect's own symmetry. Charged formation energies have Kumagai and Oba's correction, with r²SCAN's static permittivity and its slope in the strain. Their dipoles take the band edge's own slope, in place of the program's estimated offset.", "known_error": "Against measurements, and as a share of their mean size, HSE06 missed the volumes of 12 dopants in Si, Ge, GaAs and diamond by 20% on average, the pressure shifts of 16 levels in Si, Ge, GaAs and InP by 19%, and the traceless dipoles of 6 defects in Si and diamond by 26%, with every clear sign right. Most of those levels' shifts are largely the band's own. No other host was checked, and so no oxide or nitride.", "definitions": "Strain and stress are positive in tension. The conventional cell's a lies along x and its b in the plane of x and y, and tensors are listed as xx, yy, zz, yz, xz and xy. The elastic dipole is minus the formation energy's slope in the strain, with the atoms' chemical potentials fixed. The relaxation volume is that energy's slope in the pressure, where 1 Å³ is 6.24 meV/GPa. It's the crystal's change of volume at a fixed number of sites. An atom's listed neighbours are only its nearest, and may leave out bonds that are over about a tenth longer. A charged defect's values depend on where its electrons go, and have the Fermi level tied to the valence band's top unless they name the conduction band. Where a strain splits either edge, dipoles and slopes take its mean, while the series takes the highest valence state and the lowest conduction one. Under biaxial strain the crystal is a film on the named plane with a free face, and under uniaxial stress a bar along the named direction with free sides, both by linear elasticity. The values hold only for the printed form and its copies under the host's symmetry. Any form on an unlike site or along an unlike bond wasn't strained, though it can lie close in energy and have slopes of the other sign.", "notes": ["By the search it can also take the charge +1 and +2, at which it wasn't strained.", "All the methods share a supercell and k-point that needn't have the host's symmetry. Where an unpaired electron has nearly equal orbitals to choose from, that can pick one or turn the dipole."], "host_crystal": {"space_group": "Pca2_1", "a_b_c_Å": {"HSE06": [5.245, 5.034, 5.061], "DD-r²SCAN": [5.226, 5.017, 5.043], "r²SCAN": [5.246, 5.03, 5.059]}, "volume_per_atom_Å3": {"HSE06": 11.14, "DD-r²SCAN": 11.02, "r²SCAN": 11.12}, "bulk_modulus_GPa": {"HSE06": 222, "DD-r²SCAN": 235, "r²SCAN": 223}, "elastic_constants_in_HSE06_GPa": {"C11": 384, "C12": 146, "C13": 108, "C22": 425, "C23": 134, "C33": 416, "C44": 100, "C55": 93, "C66": 137}, "band_gap_eV": {"HSE06": 6.09, "DD-r²SCAN": 6.9, "r²SCAN": 4.94}, "gap_under_pressure_meV_per_GPa": {"HSE06": 8.8, "DD-r²SCAN": 11.3, "r²SCAN": 11.1}, "dipole_to_add_per_unit_charge_for_the_conduction_band_in_HSE06_eV": [-0.1, 2.9, 3.4, 0.0, 0.0, 0.0]}, "states": [{"charge": 0, "net_spin_μB": 0, "structure_in_HSE06": {"point_group_within_0.1_Å": "1", "in_words": "One Ti has 5 O at 1.85 to 2.06 Å, 1 O at 2.23 Å and 1 O at 2.46 Å, and lies on a site of Hf, which in the perfect crystal has 7 neighbours at a mean 2.15 Å.", "nearest_atoms_Å": ["Ti 0.00 0.00 0.00", "O 0.90 1.45 -0.71", "O -0.46 0.90 1.68", "O -1.66 0.90 -0.72", "O 1.39 -1.02 1.14", "O -0.90 -1.36 -1.26", "O -1.18 -1.43 1.23", "O 1.71 -1.13 -1.37"]}, "Bader_charges_and_volumes_in_HSE06": "Ti +2.44 e and 7.1 Å³; the perfect host's Hf +2.78 e and 9.7 Å³; the perfect host's O -1.39 e and 11.9 Å³", "elastic_dipole_eV": {"HSE06": [-3.2, -6.9, -5.5, 1.5, -1.6, -0.4], "DD-r²SCAN": [-4.6, -7.6, -6.2, 1.4, -1.2, -0.3], "r²SCAN": [-4.1, -6.9, -5.7, 1.1, -1.1, -0.2]}, "relaxation_volume_Å3": {"HSE06": -3.7, "DD-r²SCAN": -4.1, "r²SCAN": -3.9}, "slopes_of_the_formation_energy": {"meV_per_%_of_biaxial_strain": {"(0 0 1)": {"HSE06": 69, "DD-r²SCAN": 85, "r²SCAN": 76}}, "meV_per_%_of_strain_under_uniaxial_stress": {"[1 0 0]": {"HSE06": 3, "DD-r²SCAN": 12, "r²SCAN": 10}}}}, {"charge": -1, "net_spin_μB": 1, "structure_in_HSE06": {"point_group_within_0.04_Å": "1", "in_words": "One Ti has 6 O at 2.03 to 2.18 Å and 1 O at 2.39 Å, and lies on a site of Hf, which in the perfect crystal has 7 neighbours at a mean 2.15 Å. The largest moments, in μB, are 0.88 on Ti.", "nearest_atoms_Å": ["Ti 0.00 0.00 0.00", "O -0.94 1.63 -0.76", "O 1.70 0.97 -0.76", "O 0.50 0.99 1.79", "O -1.45 -0.98 1.19", "O 1.18 -1.37 1.21", "O 1.02 -1.40 -1.32", "O -1.66 -1.05 -1.36"]}, "Bader_charges_and_volumes_in_HSE06": "Ti +2.11 e and 8.3 Å³", "elastic_dipole_eV": {"HSE06": [-2.8, -1.1, -0.6, 1.0, 0.7, 0.5], "DD-r²SCAN": [-2.8, -0.9, -0.5, 1.0, 0.7, 0.5], "r²SCAN": [-2.9, -1.2, -0.6, 1.0, 0.6, 0.4]}, "relaxation_volume_Å3": {"HSE06": -1.1, "DD-r²SCAN": -1.0, "r²SCAN": -1.1}, "relaxation_volume_with_the_Fermi_level_at_the_conduction_band_Å3": {"HSE06": -2.5, "DD-r²SCAN": -2.8, "r²SCAN": -2.9}, "slopes_of_the_formation_energy": {"meV_per_%_of_biaxial_strain": {"(0 0 1)": {"HSE06": 35, "DD-r²SCAN": 34, "r²SCAN": 37}}, "meV_per_%_of_strain_under_uniaxial_stress": {"[1 0 0]": {"HSE06": 24, "DD-r²SCAN": 24, "r²SCAN": 25}}}}, {"charge": -2, "net_spin_μB": 2, "structure_in_HSE06": {"point_group_within_0.04_Å": "1", "in_words": "One Ti has 7 O at 2.15 to 2.40 Å, and lies on a site of Hf, which in the perfect crystal has 7 neighbours at a mean 2.15 Å. The largest moments, in μB, are 1.62 on Ti.", "nearest_atoms_Å": ["Ti 0.00 0.00 0.00", "O -0.96 1.75 -0.80", "O -1.50 -0.98 1.24", "O 0.53 1.02 1.87", "O 1.74 1.07 -0.85", "O 1.20 -1.42 1.27", "O 1.11 -1.44 -1.34", "O -1.67 -1.05 -1.37"]}, "Bader_charges_and_volumes_in_HSE06": "Ti +1.65 e and 10.1 Å³", "elastic_dipole_eV": {"HSE06": [1.0, 8.9, 7.9, -0.7, 0.4, 0.7], "DD-r²SCAN": [1.9, 9.9, 8.8, -0.8, 0.4, 0.6], "r²SCAN": [0.5, 7.9, 7.2, -0.7, 0.3, 0.7]}, "relaxation_volume_Å3": {"HSE06": 4.1, "DD-r²SCAN": 4.5, "r²SCAN": 3.6}, "relaxation_volume_with_the_Fermi_level_at_the_conduction_band_Å3": {"HSE06": 1.3, "DD-r²SCAN": 0.9, "r²SCAN": 0.0}, "slopes_of_the_formation_energy": {"meV_per_%_of_biaxial_strain": {"(0 0 1)": {"HSE06": -53, "DD-r²SCAN": -65, "r²SCAN": -40}}, "meV_per_%_of_strain_under_uniaxial_stress": {"[1 0 0]": {"HSE06": 30, "DD-r²SCAN": 27, "r²SCAN": 32}}}}], "levels": [{"transition": "(0/-1)", "above_the_valence_band_eV": {"HSE06": 3.71, "DD-r²SCAN": 4.04, "r²SCAN": 3.28}, "growth_of_its_distance_from_the_valence_band_meV_per_GPa": {"HSE06": 16, "DD-r²SCAN": 20, "r²SCAN": 17}, "growth_of_its_distance_from_the_conduction_band_meV_per_GPa": {"HSE06": -7, "DD-r²SCAN": -8, "r²SCAN": -6}}, {"transition": "(-1/-2)", "above_the_valence_band_eV": {"HSE06": 5.2, "DD-r²SCAN": 5.58, "r²SCAN": 4.36}, "growth_of_its_distance_from_the_valence_band_meV_per_GPa": {"HSE06": 32, "DD-r²SCAN": 34, "r²SCAN": 30}, "growth_of_its_distance_from_the_conduction_band_meV_per_GPa": {"HSE06": -24, "DD-r²SCAN": -23, "r²SCAN": -19}}], "agreement_of_the_methods": "Each of the defect's volumes and slopes has 3 methods. Of the 15 that aren't close to zero, they agree on every sign, and their range is a median 19% of the largest size. They agree on the order of the charges' volumes.", "series_in_HSE06": {"hydrostatic_pressure": {"volume_change_%": [-1.5, 0.0, 1.5], "pressure_GPa": [3.48, 0.0, -3.15], "band_gap_eV": [6.121, 6.085, 6.062], "charge_0": {"change_in_formation_energy_meV": [-89, 0, 60], "mean_distance_from_Ti_to_its_5_nearest_O_Å": [1.994, 1.99, 1.986]}, "charge_-1": {"change_in_formation_energy_meV": [-24, 0, 21], "mean_distance_from_Ti_to_its_6_nearest_O_Å": [2.11, 2.117, 2.123]}, "charge_-2": {"change_in_formation_energy_meV": [88, 0, -80], "mean_distance_from_Ti_to_its_7_nearest_O_Å": [2.22, 2.237, 2.255]}, "(0/-1)_above_the_valence_band_eV": [3.779, 3.713, 3.674], "(-1/-2)_above_the_valence_band_eV": [5.312, 5.201, 5.099]}, "biaxial_strain_on_(0 0 1)": {"strain_%": [-2.0, -1.0, 0.0, 1.0, 2.0], "stress_GPa": [-10.51, -5.04, 0.0, 4.52, 8.34], "volume_change_per_unit_strain": 1.42, "band_gap_eV": [6.093, 6.098, 6.085, 6.081, 6.102], "rise_of_the_valence_top_beyond_its_mean_slope_meV": [17, -2, 0, -3, -18], "charge_0": {"change_in_formation_energy_meV": [-209, -89, 0, 44, 35], "mean_distance_from_Ti_to_its_5_nearest_O_Å": [1.998, 1.996, 1.99, 1.982, 1.975]}, "charge_-1": {"change_in_formation_energy_meV": [-117, -40, 0, 28, 46], "mean_distance_from_Ti_to_its_6_nearest_O_Å": [2.104, 2.111, 2.117, 2.121, 2.122]}, "charge_-2": {"change_in_formation_energy_meV": [39, 49, 0, -55, -103], "mean_distance_from_Ti_to_its_7_nearest_O_Å": [2.206, 2.221, 2.237, 2.254, 2.27]}, "(0/-1)_above_the_valence_band_eV": [3.805, 3.762, 3.713, 3.697, 3.724], "(-1/-2)_above_the_valence_band_eV": [5.357, 5.29, 5.201, 5.117, 5.051]}, "uniaxial_stress_along_[1 0 0]": {"strain_%": [-1.0, 0.0, 1.0], "stress_GPa": [-3.36, 0.0, 3.11], "volume_change_per_unit_strain": 0.54, "band_gap_eV": [6.071, 6.085, 6.102], "charge_0": {"change_in_formation_energy_meV": [-11, 0, -8], "mean_distance_from_Ti_to_its_5_nearest_O_Å": [1.996, 1.99, 1.983]}, "charge_-1": {"change_in_formation_energy_meV": [-27, 0, 20], "mean_distance_from_Ti_to_its_6_nearest_O_Å": [2.118, 2.117, 2.116]}, "charge_-2": {"change_in_formation_energy_meV": [-32, 0, 28], "mean_distance_from_Ti_to_its_7_nearest_O_Å": [2.23, 2.237, 2.244]}, "(0/-1)_above_the_valence_band_eV": [3.697, 3.713, 3.741], "(-1/-2)_above_the_valence_band_eV": [5.196, 5.201, 5.208]}}, "run_times": ["HSE06 relaxation and search for lower states of the perfect supercell, in the DFT code (144 atoms): 43 s on one H200.", "HSE06 relaxation and search for lower states, in the DFT code, 3 runs (144 atoms): 45 to 50 s each on one H200.", "HSE06 relaxations and searches for lower states under strain of the perfect supercell, in the DFT code, 3 runs (144 atoms): 71 to 142 s each on one H200.", "HSE06 relaxations and searches for lower states under strain, in the DFT code, 3 runs (144 atoms): 262 to 352 s each on one H200.", "DD-r²SCAN relaxation and search for lower states of the perfect supercell, in the DFT code (144 atoms): 57 s on one H100.", "DD-r²SCAN relaxation and search for lower states, in the DFT code, 3 runs (144 atoms): 53 to 70 s each on one H200.", "r²SCAN relaxation and search for lower states of the perfect supercell, in the DFT code (144 atoms): 171 s on 16 vCPUs (AMD EPYC).", "r²SCAN relaxation and search for lower states, in the DFT code, 3 runs (144 atoms): 213 to 398 s each on 16 vCPUs (AMD EPYC)."]}